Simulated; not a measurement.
{"material": "P4₂/mnm FeGa₃(001) on Fd-3m Si(100)", "family": "junctions of semiconductors and insulators", "design": {"substrate": "Si", "film": "FeGa3", "fit": 1}, "method": "One abrupt interface between two stoichiometric slabs in vacuum, at 0 K, with the film strained to the substrate. Indices are on the axes of each space group's standard setting. Each crystal was relaxed beforehand in r²SCAN+rVV10 in VASP. The learned potential PET-MAD ranked its faces and endings, and with D3 chose the arrangement, and but for magnetic metals and some other magnets set the film's thinning and inner displacements and each slab's far face, which DFT holds as they are. r²SCAN+rVV10 in our DFT code (PAW, 480 eV, dipole correction) relaxed up to 6 Å on each side of the interface, and the same atoms of each slab alone, for up to three pairs of endings. The values are those of the pair with the highest work of separation less the cost of its two cuts, which is the potential's less what the bare slabs gain in DFT. Band edges are those of the unstrained bulk crystals in HSE06, plus any spin–orbit shift from r²SCAN in VASP, lined up by the atoms' potentials in each slab's middle, and followed to the interface along any field there.", "check_against_measurements": {"summary": "The valence offsets were compared with published measurements on 103 pairs, whatever face was measured, and the conduction offsets on 40, many of them derived from measured gaps. They were 0.91 and 0.93 eV off (root mean square). Half of the valence offsets were within 0.38 eV, but 19 missed by over 1 eV, and the worst by 3.9 eV. Sorted afterwards, those with a face that is said to be made neutral by a partly filled plane, or with a warning of a field, did no better than predicting no change, and those with a gap of over 6 eV were about 1.2 eV off. The work and the dipole are unchecked. About a fifth of the library was added after this comparison: most of its magnets, ordered alloys and semimetals, every crystal of over 24 atoms, and those with Pr, Nd or a noble gas.", "properties": {"valence offset": {"bar": "missed, with a mean error in a change of 0.92 eV, against a bar of 0.35 and 1.76 for predicting no change", "least_change_taken_as_resolved": "0.95 eV"}, "conduction offset": {"bar": "missed, with a mean error in a change of 0.70 eV, against a bar of 0.35 and 1.42 for predicting no change", "least_change_taken_as_resolved": "0.95 eV"}}}, "known_limit": "Our DFT code often warns that a k-mesh, which is shifted off Γ, lacks the crystal's symmetry. For 107 bulk crystals with that warning, the HSE06 gaps were within 0.1 eV of VASP's. Its effect on the slabs is untested.", "warnings": ["Nothing tests how far the two crystals would react in time, or whether this interface could be grown. Other faces, endings or oxygen contents can give very different values."], "caution": "Some of these results are doubtful; see the notes after them.", "substrate": {"formula": "Si", "space_group": "Fd-3m", "lattice_lengths_A": [5.431, 5.431, 5.431], "face": "(100)", "cells_in_the_ending": 1, "outer_planes_before_relaxing": "Si, Si at 1.4 Å, Si at 2.7 Å", "hse06_gap_eV": 1.12, "r2scan_rvv10_gap_without_spin_orbit_coupling_eV": 0.72, "spin_orbit_coupling_included": false, "bare_ionisation_energy_eV": 5.25, "bare_electron_affinity_eV": 4.13}, "film": {"formula": "FeGa3", "space_group": "P4_2/mnm", "lattice_lengths_A": [6.168, 6.168, 6.461], "face": "(001)", "cells_in_the_ending": 1, "outer_planes_before_relaxing": "Ga₂, Fe₂Ga₂ at 1.7 Å (the cut goes through a plane of Ga₄, and leaves it partly filled, with Ga₂)", "on_the_relaxed_bare_face": "each element's outermost atom lies at a depth of 0.0 Å for Ga and 1.4 Å for Fe", "note": "The lattice lengths are the unstrained crystal's, and the bare levels the strained film's.", "hse06_gap_eV": 0.92, "r2scan_rvv10_gap_without_spin_orbit_coupling_eV": 0.58, "spin_orbit_coupling_included": true, "bare_ionisation_energy_eV": 4.8, "bare_electron_affinity_eV": 3.87}, "fit": "2 cells of FeGa₃(001) on 5 of Si(100), with [110] along [01-3], in 73.7 Å² and 207 atoms; the film is strained by −1.6% and −1.6% in the plane and +1.8% along its normal", "values": {"valence_offset_eV": -0.17, "conduction_offset_eV": -0.37, "work_of_separation_J_per_m2": 2.49, "shortest_distance_across_A": 2.18, "interface_dipole_eV": -0.63, "alignment": "staggered (type II), with the lower conduction edge in FeGa₃ and the higher valence edge in Si"}, "standard_errors": {"work_of_separation_J_per_m2": 0.12, "valence_offset_eV": 0.11, "conduction_offset_eV": 0.11, "interface_dipole_eV": 0.05, "shortest_distance_across_A": 0.09}, "definitions": {"valence_offset_eV": "The film's valence edge less the substrate's.", "conduction_offset_eV": "The film's conduction edge less the substrate's.", "work_of_separation_J_per_m2": "The energy to part the interface into two relaxed slabs, with the film still strained.", "shortest_distance_across_A": "The shortest distance between an atom of the substrate and one of the film.", "interface_dipole_eV": "How far joining raises the film's levels against the substrate's, from where a common vacuum level puts them.", "standard_errors": "Rough allowances for tied endings, a field in a slab, charge in r²SCAN's bands or a semimetal's gap on the k-mesh. They aren't statistical, and leave out the method's own error."}, "search": ["the learned potential PET-MAD, with D3's dispersion, relaxed 48 placings of 2 pairs of endings, and has a work of separation of 2.40 J/m² for this one", "Si ends, before relaxing and in one cell of its face, in Si, Si at 1.4 Å, Si at 2.7 Å", "FeGa₃ ends, before relaxing and in one cell of its face, in Ga₂, Fe₂Ga₂ at 1.7 Å (the cut goes through a plane of Ga₄, and leaves it partly filled, with Ga₂)", "the far face of Si, away from the interface, is capped with hydrogen, which the count of atoms includes"], "other_endings": ["in the same DFT with FeGa₃ ending in another arrangement of the same planes, which ranks 0.20 J/m² behind: valence offset +0.05 eV, conduction offset −0.14 eV, dipole −0.52 eV and work of separation 2.26 J/m², with a bare ionisation energy of 4.68 eV for FeGa₃ and Fe–Si nearest across (its joined cell's furthest atom, of Ga, moved 1.21 Å; less sure, for a rearranged joined cell)", "another pair of endings ties with the first, in this ranking or in the potential's alone, so its values could have come first"], "bonding": "shortest distance across 2.18 Å (Fe–Si, the film's atom first); contacts within 1.17 times their covalent radii and 0.7 Å of both atoms' shortest: Fe–Si 4.1 per nm² at 2.18–2.39 Å, Ga–Si 9.5 per nm² at 2.40–2.52 Å", "structure": {"cell_A": [[3.84, 7.681, 0.0], [-7.681, 3.84, 0.0], [0.0, 0.0, 60.48]], "symbols": "Si Si Si Si Si Si Si Si Si Si Si Si Si Si Si Si Si H H Si Si Si Si Si Si Si Si Si Si Si Si Si Si Si Si Si H H Si Si Si Si Si Si Si Si Si Si Si Si Si Si Si Si Si H H Si Si Si Si Si Si Si Si Si Si Si Si Si Si Si Si Si H H Si Si Si Si Si Si Si Si Si Si Si Si Si Si Si Si Si H H Ga Ga Fe Fe Ga Ga Ga Ga Ga Ga Fe Fe Ga Ga Ga Ga Ga Ga Fe Fe Ga Ga Ga Ga Ga Ga Fe Fe Ga Ga Ga Ga Ga Ga Fe Fe Ga Ga Ga Ga Ga Ga Fe Fe Ga Ga Ga Ga Ga Ga Fe Fe Ga Ga Ga Ga Ga Ga Fe Fe Ga Ga Ga Ga Ga Ga Fe Fe Ga Ga Ga Ga Ga Ga Fe Fe Ga Ga Ga Ga Ga Ga Fe Fe Ga Ga Ga Ga Ga Ga Fe Fe Ga Ga Ga Ga Ga Ga Fe Fe Ga Ga Ga Ga Ga Ga Fe Fe Ga Ga Ga Ga", "substrate_atoms": 95, "positions_from_the_learned_potential_A": [[-1.92, 6.06, 8.2], [-3.84, 5.74, 9.49], [-3.84, 3.82, 10.85], [-1.92, 3.84, 12.21], [-1.92, 5.76, 13.56], [-3.84, 5.76, 14.92], [-3.84, 3.84, 16.28], [-1.92, 3.84, 17.63], [-1.92, 5.76, 18.99], [-3.84, 5.76, 20.35], [-3.84, 3.84, 21.71], [-1.92, 3.84, 23.06], [-1.92, 5.76, 24.42], [-3.85, 5.73, 25.76], [-3.79, 3.82, 27.13], [-1.93, 3.88, 28.6], [-4.07, 5.19, 31.15], [-1.93, 7.53, 7.98], [-1.92, 5.5, 6.83], [-1.92, 9.9, 8.2], [-3.84, 9.58, 9.49], [-3.84, 7.66, 10.85], [-1.92, 7.68, 12.21], [-1.92, 9.6, 13.56], [-3.84, 9.6, 14.92], [-3.84, 7.68, 16.28], [-1.92, 7.68, 17.63], [-1.92, 9.6, 18.99], [-3.84, 9.6, 20.35], [-3.84, 7.68, 21.71], [-1.92, 7.68, 23.06], [-1.92, 9.6, 24.42], [-3.85, 9.59, 25.75], [-3.83, 7.65, 27.09], [-1.95, 7.67, 28.46], [-2.51, 9.6, 29.63], [-5.77, 3.69, 7.98], [-1.92, 9.34, 6.83], [-5.76, 6.06, 8.2], [-0.0, 1.9, 9.49], [-3.84, 11.5, 10.85], [-5.76, 3.84, 12.21], [-5.76, 5.76, 13.56], [0.0, 1.92, 14.92], [0.0, 0.0, 16.28], [-5.76, 3.84, 17.63], [-5.76, 5.76, 18.99], [0.0, 1.92, 20.35], [-7.68, 3.84, 21.71], [-5.76, 3.84, 23.06], [-5.76, 5.76, 24.42], [-0.0, 1.99, 25.79], [3.78, 7.71, 27.05], [-5.81, 3.8, 28.33], [-5.72, 5.73, 29.63], [-5.77, 7.53, 7.98], [-5.76, 5.5, 6.83], [1.92, 6.06, 8.2], [-0.0, 5.74, 9.49], [0.0, 3.82, 10.85], [1.92, 3.84, 12.21], [1.92, 5.76, 13.56], [0.0, 5.76, 14.92], [-0.0, 3.84, 16.28], [1.92, 3.84, 17.63], [1.92, 5.76, 18.99], [0.0, 5.76, 20.35], [0.0, 3.84, 21.71], [-5.76, 7.68, 23.06], [1.92, 5.76, 24.42], [-0.0, 5.75, 25.8], [0.03, 3.88, 27.25], [-5.65, 7.83, 28.58], [2.72, 5.87, 30.17], [1.91, 7.53, 7.98], [1.92, 5.5, 6.83], [-1.92, 2.22, 8.2], [-0.0, 9.58, 9.49], [0.0, 7.66, 10.85], [1.92, 7.68, 12.21], [-1.92, 1.92, 13.56], [-3.84, 1.92, 14.92], [-0.0, 7.68, 16.28], [1.92, 7.68, 17.63], [-1.92, 1.92, 18.99], [-3.84, 1.92, 20.35], [0.0, 7.68, 21.71], [1.92, 7.68, 23.06], [-1.92, 1.92, 24.42], [0.02, 9.56, 25.8], [0.03, 7.64, 27.19], [1.97, 7.56, 28.56], [-2.14, 1.86, 29.74], [-1.93, 3.69, 7.98], [-1.92, 1.66, 6.83], [-0.69, 9.74, 53.65], [-1.79, 7.53, 53.65], [-2.62, 5.87, 52.23], [-3.7, 3.71, 52.23], [-6.04, 3.83, 52.45], [-2.2, 1.91, 52.45], [-3.81, 9.92, 50.71], [1.32, 7.35, 50.72], [-1.85, 7.41, 50.56], [-0.63, 9.86, 50.56], [-0.06, 8.04, 48.97], [-2.43, 9.23, 48.97], [-6.04, 3.84, 48.96], [-2.2, 1.91, 48.97], [-0.64, 9.83, 47.41], [-1.85, 7.44, 47.4], [1.4, 7.31, 47.24], [-3.89, 9.95, 47.24], [-2.56, 5.99, 45.67], [-3.76, 3.59, 45.68], [-6.04, 3.83, 45.67], [-2.21, 1.91, 45.67], [-3.88, 9.95, 44.12], [1.4, 7.32, 44.11], [-1.84, 7.44, 43.95], [-0.64, 9.84, 43.94], [-0.04, 8.04, 42.39], [-2.44, 9.23, 42.39], [-6.05, 3.84, 42.39], [-2.2, 1.92, 42.39], [-0.64, 9.83, 40.83], [-1.85, 7.44, 40.82], [1.4, 7.31, 40.66], [-3.89, 9.95, 40.66], [-2.56, 5.99, 39.1], [-3.76, 3.59, 39.1], [-6.04, 3.83, 39.09], [-2.21, 1.91, 39.1], [-3.88, 9.95, 37.54], [1.4, 7.32, 37.53], [-1.84, 7.44, 37.38], [-0.64, 9.84, 37.36], [-0.05, 8.04, 35.83], [-2.44, 9.23, 35.84], [-6.05, 3.84, 35.82], [-2.2, 1.95, 35.79], [-0.64, 9.86, 34.3], [-1.83, 7.45, 34.2], [1.32, 7.32, 34.1], [-3.86, 9.88, 34.13], [-2.52, 6.04, 32.46], [-3.79, 3.66, 32.68], [-6.09, 3.76, 32.46], [-2.21, 1.91, 32.43], [-1.9, 5.87, 30.06], [-4.35, 2.28, 30.88], [1.23, 3.98, 53.65], [0.13, 1.77, 53.65], [3.14, 7.79, 52.23], [2.06, 5.63, 52.23], [-0.28, 5.75, 52.45], [-4.12, 7.67, 52.45], [-1.89, 4.16, 50.71], [-4.44, 5.43, 50.72], [0.07, 1.65, 50.56], [1.29, 4.1, 50.56], [-5.82, 6.12, 48.97], [-0.51, 3.47, 48.97], [-0.28, 5.76, 48.96], [-4.12, 7.67, 48.97], [1.28, 4.07, 47.41], [0.07, 1.68, 47.4], [-4.36, 5.39, 47.24], [-1.96, 4.19, 47.24], [3.2, 7.91, 45.67], [2.0, 5.51, 45.68], [-0.28, 5.75, 45.67], [-4.13, 7.67, 45.67], [-1.96, 4.19, 44.12], [-4.36, 5.4, 44.11], [0.08, 1.68, 43.95], [1.29, 4.08, 43.94], [-5.8, 6.12, 42.39], [-0.52, 3.47, 42.39], [-0.29, 5.76, 42.39], [-4.12, 7.68, 42.39], [1.28, 4.07, 40.83], [0.07, 1.68, 40.82], [-4.36, 5.39, 40.66], [-1.96, 4.19, 40.66], [3.2, 7.91, 39.1], [2.0, 5.51, 39.1], [-0.28, 5.75, 39.09], [-4.13, 7.67, 39.1], [-1.96, 4.19, 37.54], [-4.36, 5.4, 37.53], [0.08, 1.68, 37.38], [1.29, 4.08, 37.36], [-5.81, 6.13, 35.78], [-0.49, 3.47, 35.78], [-0.31, 5.75, 35.79], [-4.11, 7.66, 35.81], [1.32, 4.11, 34.19], [0.05, 1.63, 34.21], [-4.31, 5.47, 34.11], [-1.8, 4.23, 33.93], [3.12, 7.71, 32.59], [2.1, 5.65, 32.43], [-0.24, 6.16, 32.16], [-3.88, 7.86, 32.19], [-0.04, 1.66, 30.99], [0.93, 3.94, 31.35]], "relaxed_positions_A": [[-1.92, 6.06, 8.2], [-3.84, 5.74, 9.49], [-3.84, 3.82, 10.85], [-1.92, 3.84, 12.21], [-1.92, 5.76, 13.56], [-3.84, 5.76, 14.92], [-3.84, 3.84, 16.28], [-1.92, 3.84, 17.63], [-1.92, 5.76, 18.99], [-3.84, 5.76, 20.35], [-3.84, 3.84, 21.71], [-1.92, 3.84, 23.06], [-1.92, 5.76, 24.42], [-3.85, 5.73, 25.76], [-3.8, 3.82, 27.11], [-1.96, 3.87, 28.59], [-4.05, 5.19, 31.15], [-1.93, 7.53, 7.98], [-1.92, 5.5, 6.83], [-1.92, 9.9, 8.2], [-3.84, 9.58, 9.49], [-3.84, 7.66, 10.85], [-1.92, 7.68, 12.21], [-1.92, 9.6, 13.56], [-3.84, 9.6, 14.92], [-3.84, 7.68, 16.28], [-1.92, 7.68, 17.63], [-1.92, 9.6, 18.99], [-3.84, 9.6, 20.35], [-3.84, 7.68, 21.71], [-1.92, 7.68, 23.06], [-1.92, 9.6, 24.42], [-3.84, 9.58, 25.76], [-3.82, 7.64, 27.11], [-1.93, 7.66, 28.48], [-2.5, 9.58, 29.67], [-5.77, 3.69, 7.98], [-1.92, 9.34, 6.83], [-5.76, 6.06, 8.2], [-0.0, 1.9, 9.49], [-3.84, 11.5, 10.85], [-5.76, 3.84, 12.21], [-5.76, 5.76, 13.56], [0.0, 1.92, 14.92], [0.0, 0.0, 16.28], [-5.76, 3.84, 17.63], [-5.76, 5.76, 18.99], [0.0, 1.92, 20.35], [-7.68, 3.84, 21.71], [-5.76, 3.84, 23.06], [-5.76, 5.76, 24.42], [-0.0, 1.98, 25.79], [3.78, 7.7, 27.04], [-5.81, 3.77, 28.33], [-5.71, 5.71, 29.64], [-5.77, 7.53, 7.98], [-5.76, 5.5, 6.83], [1.92, 6.06, 8.2], [-0.0, 5.74, 9.49], [0.0, 3.82, 10.85], [1.92, 3.84, 12.21], [1.92, 5.76, 13.56], [0.0, 5.76, 14.92], [0.0, 3.84, 16.28], [1.92, 3.84, 17.63], [1.92, 5.76, 18.99], [0.0, 5.76, 20.35], [0.0, 3.84, 21.71], [-5.76, 7.68, 23.06], [1.92, 5.76, 24.42], [-0.01, 5.74, 25.8], [0.02, 3.87, 27.25], [-5.66, 7.81, 28.6], [2.73, 5.88, 30.17], [1.91, 7.53, 7.98], [1.92, 5.5, 6.83], [-1.92, 2.22, 8.2], [-0.0, 9.58, 9.49], [0.0, 7.66, 10.85], [1.92, 7.68, 12.21], [-1.92, 1.92, 13.56], [-3.84, 1.92, 14.92], [0.0, 7.68, 16.28], [1.92, 7.68, 17.63], [-1.92, 1.92, 18.99], [-3.84, 1.92, 20.35], [0.0, 7.68, 21.71], [1.92, 7.68, 23.06], [-1.92, 1.92, 24.42], [0.02, 9.56, 25.79], [0.03, 7.63, 27.18], [1.98, 7.54, 28.54], [-2.17, 1.83, 29.71], [-1.93, 3.69, 7.98], [-1.92, 1.66, 6.83], [-0.66, 9.78, 53.67], [-1.77, 7.58, 53.67], [-2.6, 5.92, 52.26], [-3.68, 3.75, 52.25], [-6.02, 3.88, 52.47], [-2.18, 1.96, 52.47], [-3.78, 9.96, 50.73], [1.34, 7.39, 50.74], [-1.83, 7.45, 50.58], [-0.61, 9.9, 50.58], [-0.03, 8.08, 48.99], [-2.41, 9.27, 48.99], [-6.02, 3.88, 48.98], [-2.18, 1.96, 48.99], [-0.61, 9.88, 47.43], [-1.82, 7.48, 47.42], [1.42, 7.35, 47.26], [-3.86, 9.99, 47.26], [-2.54, 6.04, 45.7], [-3.74, 3.64, 45.7], [-6.02, 3.87, 45.69], [-2.18, 1.95, 45.7], [-3.86, 9.99, 44.14], [1.43, 7.36, 44.13], [-1.82, 7.49, 43.97], [-0.61, 9.88, 43.96], [-0.02, 8.08, 42.41], [-2.42, 9.28, 42.41], [-6.03, 3.88, 42.41], [-2.18, 1.96, 42.41], [-0.61, 9.88, 40.85], [-1.82, 7.48, 40.84], [1.42, 7.35, 40.68], [-3.86, 9.99, 40.68], [-2.54, 6.04, 39.12], [-3.74, 3.64, 39.12], [-6.02, 3.87, 39.12], [-2.18, 1.95, 39.12], [-3.86, 9.99, 37.56], [1.43, 7.36, 37.55], [-1.82, 7.49, 37.4], [-0.61, 9.88, 37.38], [-0.02, 8.08, 35.85], [-2.42, 9.27, 35.86], [-6.01, 3.89, 35.83], [-2.19, 2.01, 35.81], [-0.63, 9.9, 34.34], [-1.8, 7.51, 34.23], [1.34, 7.38, 34.13], [-3.83, 9.93, 34.16], [-2.52, 6.08, 32.51], [-3.76, 3.67, 32.69], [-6.06, 3.82, 32.47], [-2.14, 1.98, 32.44], [-1.86, 5.84, 30.08], [-4.33, 2.26, 30.91], [1.26, 4.02, 53.67], [0.15, 1.82, 53.67], [3.16, 7.84, 52.26], [2.08, 5.67, 52.25], [-0.26, 5.8, 52.47], [-4.1, 7.72, 52.47], [-1.86, 4.2, 50.73], [-4.42, 5.47, 50.74], [0.09, 1.69, 50.58], [1.31, 4.14, 50.58], [-5.79, 6.16, 48.99], [-0.49, 3.51, 48.99], [-0.26, 5.8, 48.98], [-4.1, 7.72, 48.99], [1.31, 4.12, 47.43], [0.1, 1.72, 47.42], [-4.34, 5.43, 47.26], [-1.94, 4.23, 47.26], [3.22, 7.96, 45.7], [2.02, 5.56, 45.7], [-0.26, 5.79, 45.69], [-4.1, 7.71, 45.7], [-1.94, 4.23, 44.14], [-4.33, 5.44, 44.13], [0.1, 1.72, 43.97], [1.31, 4.12, 43.96], [-5.78, 6.16, 42.41], [-0.5, 3.52, 42.41], [-0.27, 5.8, 42.41], [-4.1, 7.72, 42.41], [1.31, 4.12, 40.85], [0.1, 1.72, 40.84], [-4.34, 5.43, 40.68], [-1.94, 4.23, 40.68], [3.22, 7.96, 39.12], [2.02, 5.56, 39.12], [-0.26, 5.79, 39.12], [-4.1, 7.71, 39.12], [-1.94, 4.23, 37.56], [-4.33, 5.44, 37.55], [0.1, 1.72, 37.4], [1.31, 4.12, 37.38], [-5.78, 6.17, 35.81], [-0.48, 3.52, 35.81], [-0.3, 5.79, 35.81], [-4.08, 7.69, 35.83], [1.34, 4.16, 34.25], [0.09, 1.68, 34.26], [-4.29, 5.51, 34.11], [-1.81, 4.25, 33.96], [3.14, 7.73, 32.63], [2.12, 5.73, 32.48], [-0.25, 6.19, 32.23], [-3.94, 7.86, 32.26], [-0.04, 1.74, 31.01], [0.9, 4.05, 31.31]], "largest_force_eV_per_A": 0.079}, "notes_on_the_results": {"warnings": ["Alone, the slab of FeGa₃ has states deep in its gap, as a face that isn't fully reconstructed does. Its bare levels, the dipole and the work may therefore be far from a real surface's, and so may the line-up where the crystals hardly bond.", "The joined cell has next to no gap in r²SCAN, so the offsets depend on how the states there are filled.", "The joined cell has rearranged, moving an atom of Si in Si by 2.6 Å and an atom of Ga in FeGa₃ by 1.8 Å, and another search could end elsewhere.", "The crystals have begun to react or mix, and the values include that. These atoms have lost at least half of their shortest bonds to their own crystal, and are bonded to the other: 1 Si of Si (from Si to Fe)."]}, "run_times": ["structure search with the learned potential PET-MAD and D3 (207 atoms): 556 s on 16 vCPUs (AMD EPYC).", "r²SCAN+rVV10 potentials and edges of a bulk crystal in our DFT code, 2 runs (2 to 16 atoms): 5 to 7 s each on 16 vCPUs (AMD EPYC, Intel Xeon).", "HSE06 band edges of a bulk crystal in our DFT code (2 atoms): 6 s on 16 vCPUs (Intel Xeon).", "HSE06 band edges of a bulk crystal in our DFT code (16 atoms): 9 s on 60 vCPUs (AMD EPYC).", "r²SCAN+rVV10 relaxation of a slab in our DFT code, 5 runs (95 to 207 atoms): 73 to 1,070 s each on 16 vCPUs (AMD EPYC).", "r²SCAN+rVV10 single point of a slab in our DFT code, 2 runs (207 atoms): 306 to 307 s each on 60 vCPUs (AMD EPYC).", "r²SCAN+rVV10 single point of a slab in our DFT code, 3 runs (95 to 112 atoms): 43 to 269 s each on 16 vCPUs (AMD EPYC, Intel Xeon)."]}